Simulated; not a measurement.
{"reaction": "In(CH3)3 + HBr → In(CH3)2Br + CH4", "what": "Protolysis in the gas: the Br of HBr takes the place of CH3 on In, and that leaves with its H.", "about": "One reaction of two uncharged molecules in the gas. The first is a precursor for atomic layer or chemical vapour deposition, a fragment of one or the product of its earlier exchanges, and the other a co-reactant, etchant, by-product or radical that it may meet. Such reactions run where doses overlap, and are only analogues of those on a surface. The reaction was listed by rule, so the same pair may react faster in another way, and its molecules may never have been made. Each is taken as a monomer, though some, such as BH3 and many of Al's, dimerise. Formulas show which atoms are joined, and no multiple bonds.", "method": {"program": "PySCF 2.15.1, in Gaussian basis sets with density fitting. Elements beyond Kr have scalar-relativistic core potentials, and lighter ones no relativity.", "search": "The learned potential OrbMol-v2 searched each molecule's shapes, conformers and spins. It sought the path from random guesses with the bonds half made, and by drawing the free molecules together, and followed each saddle down on both sides. Isomers of one complex are taken to interconvert freely.", "structures": "The lowest few forms of each molecule and the lowest path's saddles were relaxed in ωB97X-D3(BJ), in def2-TZVP with def2-SVP on C and H. So were that path's intermediates, and the reactants' complex and the deepest one where the potential binds them by over 34 kJ/mol, in one whole spin. That functional also gave the harmonic vibrations (by finite differences), the dipoles, the Mayer bond orders and the Hirshfeld charges, whose free atoms are spherical, spin-restricted Hartree–Fock ones.", "energies": "Single points on those structures in def2-TZVPD, with no counterpoise correction. ωB97M-V is the main method, and each molecule has the spin that is lowest in it. Open shells are unrestricted, and so is a singlet saddle, pair's complex or molecule with a partly filled d shell, where ωB97X-D3(BJ) finds that lower. Those states were tested for stability only in that functional, from which the others start. The d⁰ molecules of Cr, Ru and Os were tested too, unless a doubt says otherwise, but are taken as open shells only where all four functionals prefer that by 8 kJ/mol or more, since exact exchange favours it. Other singlet molecules are restricted and untested. r²SCAN has no exact exchange, and usually puts barriers too low. Spin–orbit coupling is left out, but for the levels of free O, OH and halogen atoms, which are from separate first-order PBE0 runs in our DFT code.", "CCSD(T)": "On restricted Hartree–Fock orbitals with a frozen core, in def2-TZVPP, plus MP2's change on going to def2-QZVPP. It isn't extrapolated to a complete basis. Transition metals' outer s and p shells, and the d shells of Ga to Br and In to I, are correlated in these valence bases with no counterpoise correction, which overbinds their saddles and complexes (by up to 26 kJ/mol, or 39%, in a few tests in MP2).", "thermal_terms": "Ideal gases at 1 bar, of rigid rotors with unscaled harmonic vibrations, each in one conformer. The entropy of modes under about 100 cm⁻¹ is damped by Grimme's formula. All the methods share these terms.", "rates": "Transition-state theory from the free reactants over each saddle, with Eckart's tunnelling. That is in series with their meeting, as hard spheres 5 Å across, and with the products' parting, by detailed balance with such a meeting (or for a single product, with its falling apart at kT/h). They're forward rates, in the limit of high pressure, with any complex in a steady state. An error of 10 kJ/mol changes one eightfold at 300 °C. The shared entropies' error can be tenfold too, and isn't in the spread."}, "known_errors": ["Against measurements on small molecules, ωB97M-V missed three of our five marks. Its reaction enthalpies are off by 7 kJ/mol on average (8%) in 27 cases with no transition metal, which passed, and by 20 (24%) in 14 with one, which missed. Its 16 rates of abstraction are off threefold on average, which passed. Its 12 other rates are off twentyfold, and their changes between like cases by 106%, which missed. The worst are its only two of transition metals: Ti(NMe2)4 with NH3 is ten million times too slow, for no known reason, and Fe(CO)4 with H2, which changes spin, 20,000 times too fast. Its 20 activation energies are off by 7 kJ/mol (42%), which missed. In that order CCSD(T), which lacks that Ti case, is off by 6%, 16%, elevenfold, eightfold and 21%. Four more cases have no calculated rate. Nearly all the rates are of silanes and germanes, and none is of Mo, W, Ru, Rh or Ir, nor of an exchange between centres, a silylation, an addition to an oxo or a transfer of O.", "In 47 random cases with a rate, most of them small, a separate search from other random starts gave one over ten times higher in 1 (2%), by 300,000 times, and over ten times lower in 2.", "DFT refines only the potential's lowest saddle for a stage, unless that fails. "], "molecules": {"In(CH3)3": {"spin": "singlet", "reacting_bonds": ["In–C 2.15 Å, order 1.03"], "charges_e": ["In +0.60"], "dipole_D": 0.01, "symmetry_number": 6}, "HBr": {"spin": "singlet", "reacting_bonds": ["H–Br 1.42 Å, order 0.99"], "dipole_D": 0.95, "symmetry_number": 1}, "In(CH3)2Br": {"spin": "singlet", "reacting_bonds": ["In–Br 2.49 Å, order 0.93"], "charges_e": ["In +0.59"], "dipole_D": 3.8, "symmetry_number": 2}, "CH4": {"spin": "singlet", "reacting_bonds": ["H–C 1.10 Å, order 1.00"], "dipole_D": 0.0, "symmetry_number": 12}}, "reaction_enthalpy_at_298_K_kJ_mol": {"ωB97M-V": -178.2, "PW6B95-D3(BJ)": -185.6, "PBE0-D3(BJ)": -181.9, "r²SCAN-D4": -186.5, "CCSD(T)": -177.5, "range": "9.0 kJ/mol, 5% of their mean size", "signs": "agree"}, "of_which_zero_point_kJ_mol": 13.3, "reaction_entropy_at_298_K_J_mol_K": -18.0, "ωB97M-V_reaction_free_energy_at_1_bar_kJ_mol": {"100 °C": -171.6, "200 °C": -169.8, "300 °C": -167.8, "400 °C": -165.7}, "paths": [{"whole_spin": "singlet", "tries": 128, "path": "The lowest found. A lower one may exist.", "stages": [{"saddle_between": "the reactants' complex and the products' complex, by descents on the potential, whose saddle is like this one", "imaginary_mode_cm-1": "631i", "enthalpy_over_the_free_reactants_at_298_K_kJ_mol": {"ωB97M-V": 7.4, "PW6B95-D3(BJ)": 2.6, "PBE0-D3(BJ)": -7.3, "r²SCAN-D4": -14.8, "CCSD(T)": 2.1, "range": "22.2 kJ/mol, of values near zero", "signs": "differ"}, "of_which_zero_point_kJ_mol": 1.6, "entropy_at_298_K_J_mol_K": -140.9, "parting": ["In–C 2.27 Å, order 0.74", "H–Br 1.56 Å, order 0.67"], "forming": ["In–Br 2.91 Å, order 0.30", "H–C 1.67 Å, order 0.22"], "charge_on_the_first_reactants_atoms_e": 0.05, "structure_Å": "In 0.00 0.00 0.00; C -1.62 -1.21 0.66; H -2.29 -0.61 1.31; H -2.21 -1.60 -0.18; H -1.25 -2.07 1.25; C 0.85 1.25 1.70; H 1.44 0.40 2.10; H 0.21 1.57 2.54; H 1.57 2.04 1.47; C 1.33 -0.03 -1.66; H 2.18 -0.71 -1.47; H 0.82 -0.38 -2.58; H 1.73 0.98 -1.84; Br -1.29 2.59 -0.31; H -0.26 2.02 0.71"}]}], "rates": {"°C": [100, 200, 300, 400], "log10_rate_constant_cm3_per_molecule_and_s": {"ωB97M-V": [-14.7, -14.4, -14.2, -14.0], "PW6B95-D3(BJ)": [-14.1, -13.9, -13.8, -13.6], "PBE0-D3(BJ)": [-12.8, -12.9, -12.9, -12.9], "r²SCAN-D4": [-11.7, -12.0, -12.2, -12.3], "CCSD(T)": [-14.0, -13.9, -13.7, -13.6], "range": [3.0, 2.4, 2.0, 1.7]}, "ωB97M-V_log10_chance_per_collision": [-5.2, -5.0, -4.8, -4.6], "ωB97M-V_limited_at_300_°C_by": "a saddle", "ωB97M-V_tunnelling_factor_at_the_highest_saddle": [1.3, 1.2, 1.1, 1.1]}, "run_times": ["search over shapes, conformers and spins, with the learned potential OrbMol-v2, 4 runs (2 to 13 atoms): 9 to 25 s each on 4 vCPUs (AMD EPYC, Intel Xeon).", "ωB97X-D3(BJ) relaxations and vibrations, and single points in four functionals, in PySCF, 3 runs (2 to 13 atoms): 10 to 356 s each on 4 vCPUs (AMD EPYC).", "ωB97X-D3(BJ) relaxations and vibrations, and single points in four functionals, in PySCF (10 atoms): 288 s on 8 vCPUs (Intel Xeon).", "search for a reaction's path, with the learned potential OrbMol-v2, 2 runs (15 atoms): 295 to 313 s each on 16 vCPUs (AMD EPYC).", "ωB97X-D3(BJ) saddle search and vibrations, and single points in four functionals, in PySCF (15 atoms): 378 s on 8 vCPUs (AMD EPYC).", "CCSD(T) in a triple-zeta basis, and MP2 in that and a quadruple-zeta one, in PySCF, 2 runs (10 to 15 atoms): 348 to 1,500 s each on 16 vCPUs (AMD EPYC).", "CCSD(T) in a triple-zeta basis, and MP2 in that and a quadruple-zeta one, in PySCF (13 atoms): 517 s on 8 vCPUs (AMD EPYC).", "CCSD(T) in a triple-zeta basis, and MP2 in that and a quadruple-zeta one, in PySCF, 2 runs (2 to 5 atoms): 6 to 7 s each on 4 vCPUs (AMD EPYC)."]}